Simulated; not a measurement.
{"formula": "YIrF7", "space_group": "P2_1/c", "property": "surface energy and band edges", "of": {"face": "(1 0 -1)", "termination": "YF2, with 3 F at 0.41 Å beneath it as cut"}, "method": {"name": "r²SCAN on a slab, with HSE06 for the band edges that are marked so", "program": "dft"}, "notes": ["The cut breaks 9.8 Y–F (2.24 to 2.32 Å) bonds per nm², for the two new faces together.", "The slab is bare and stoichiometric. A learned potential (PET-OMat) chose its cut and starting positions, from which r²SCAN relaxed it, with its middle held.", "The values leave out spin–orbit coupling.", "The remaining notes are on the crystal's structure and ground state.", "With spin–orbit coupling a gap in r²SCAN is usually too narrow, so it needn't be nearer the real one than the gap without.", "The magnetic orders were compared without spin–orbit coupling, which is strong on Ir, and can change which is lowest.", "r²SCAN can choose the wrong magnetic order, or give one to a crystal that really has none."], "caution": "Some of these results are doubtful; see the notes after them.", "structure": {"cell": {"a": 8.79, "b": 5.517, "c": 11.79, "beta": 117.02}, "sites": [["Y", "4e", 0.1874, 0.2351, 0.2656], ["Ir", "4e", 0.2722, 0.7437, 0.0437], ["F", "4e", 0.028, 0.7437, 0.9503], ["F", "4e", 0.0296, 0.5885, 0.7302], ["F", "4e", 0.2527, 0.5538, 0.1736], ["F", "4e", 0.2728, 0.0377, 0.1389], ["F", "4e", 0.2795, 0.0578, 0.4551], ["F", "4e", 0.293, 0.5633, 0.416], ["F", "4e", 0.4835, 0.2377, 0.3586]], "relaxed_in": "r²SCAN", "starting_structure": "a guess, made by putting other elements into another crystal's structure, and relaxing or resizing it with learned potentials", "slab": {"atoms": 108, "thickness_A": 25.1, "surface_cell": {"a": 5.52, "b": 11.05, "gamma": 90.0}}}, "values": {"surface_energy_J_per_m2": null, "ionisation_energy_eV": null, "electron_affinity_eV": null}, "ground_state": {"method": "r²SCAN", "program": "dft", "energy_above_hull_meV_per_atom": 0, "magnetic_order": "antiferromagnetic", "kind_of_order_is_decided_in_this_method": false}, "notes_on_the_results": {"notes": ["The slab, or the cell that it's set against, may not have kept the crystal's state of spins and orbitals, since the slab has under a quarter of that cell's gap. So its figures are unreliable, and none is given as a value.", "The remaining notes are on the crystal's structure and ground state.", "The magnetic order is undecided, since the lowest states are too close to rank with confidence.", "The gap depends on the order: in r²SCAN and on the same k-points, another state, with a net moment of 1.0 μB per formula unit, has a gap that is 0.15 eV narrower.", "The ground state's band edges weren't searched for again with spin–orbit coupling, so its gap with that may be too wide.", "Without a U, the gap in r²SCAN of a compound with moments on an open d shell can be several times too narrow."], "on_the_method": {"known_error": "None applies, since it gives no value."}}, "run_times": {"this_property": ["The learned potential PET-OMat, first guess at the structure, which DFT may not use (36 atoms): 15 s on 4 vCPUs (Intel Xeon).", "The learned potential PET-OMat, screening and relaxations of candidate slabs, 4 runs: from 2.5 min (at most 96 atoms, 1 face) to 15 min (at most 200 atoms, 8 faces) on 16 vCPUs, summing to 27 min.", "r²SCAN relaxation in a fixed cell, 7 runs (spin-polarised, cell with vacuum): from 2.2 min (72 atoms, 8 k-points, 6 steps) to 12 min (72 atoms, 35 k-points, 7 steps) on 16 vCPUs (Intel Xeon), summing to 44 min.", "r²SCAN single point, 11 runs (spin-polarised): from 56 s (36 atoms, 90 k-points) to 16 min (72 atoms, 70 k-points, cell with vacuum) on 16 vCPUs (Intel Xeon), summing to 63 min.", "r²SCAN single point with band energies, 5 runs (spin-polarised): from 30 s (36 atoms, 18 k-points, bands at 1 k-point) to 25 min (108 atoms, 18 k-points, bands at 22 k-points, cell with vacuum) on 16 vCPUs (Intel Xeon), summing to 51 min.", "HSE06 single point with band energies (36 atoms, 18 k-points, bands at 4 k-points, spin-polarised): 3.2 min on 32 vCPUs (Intel Xeon).", "HSE06 single point, 2 runs (72 atoms, 6 k-points, spin-polarised, cell with vacuum): 7.4 to 15 min each on 16 vCPUs.", "Together these used 57 vCPU-hours.", "These runs were for 3 cuts of its faces together."]}}